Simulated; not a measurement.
{"material": "F-43m TiNiSn(110) on Pnma Sb₂Se₃(100)", "family": "junctions of semiconductors and insulators", "design": {"substrate": "Sb2Se3", "film": "TiNiSn", "fit": 1}, "method": "One abrupt interface between two stoichiometric slabs in vacuum, at 0 K, with the film strained to the substrate. Indices are on the axes of each space group's standard setting. Each crystal was relaxed beforehand in r²SCAN+rVV10 in VASP. The learned potential PET-MAD ranked its faces and endings, and with D3 chose the arrangement, and but for magnetic metals and some other magnets set the film's thinning and inner displacements and each slab's far face, which DFT holds as they are. r²SCAN+rVV10 in our DFT code (PAW, 480 eV, dipole correction) relaxed up to 6 Å on each side of the interface, and the same atoms of each slab alone, for up to three pairs of endings. The values are those of the pair with the highest work of separation less the cost of its two cuts, which is the potential's less what the bare slabs gain in DFT. Band edges are those of the unstrained bulk crystals in HSE06, plus any spin–orbit shift from r²SCAN in VASP, lined up by the atoms' potentials in each slab's middle, and followed to the interface along any field there.", "check_against_measurements": {"summary": "The valence offsets were compared with published measurements on 103 pairs, whatever face was measured, and the conduction offsets on 40, many of them derived from measured gaps. They were 0.91 and 0.93 eV off (root mean square). Half of the valence offsets were within 0.38 eV, but 19 missed by over 1 eV, and the worst by 3.9 eV. Sorted afterwards, those with a face that is said to be made neutral by a partly filled plane, or with a warning of a field, did no better than predicting no change, and those with a gap of over 6 eV were about 1.2 eV off. The work and the dipole are unchecked. About a fifth of the library was added after this comparison: most of its magnets, ordered alloys and semimetals, every crystal of over 24 atoms, and those with Pr, Nd or a noble gas.", "properties": {"valence offset": {"bar": "missed, with a mean error in a change of 0.92 eV, against a bar of 0.35 and 1.76 for predicting no change", "least_change_taken_as_resolved": "0.95 eV"}, "conduction offset": {"bar": "missed, with a mean error in a change of 0.70 eV, against a bar of 0.35 and 1.42 for predicting no change", "least_change_taken_as_resolved": "0.95 eV"}}}, "known_limit": "Our DFT code often warns that a k-mesh, which is shifted off Γ, lacks the crystal's symmetry. For 107 bulk crystals with that warning, the HSE06 gaps were within 0.1 eV of VASP's. Its effect on the slabs is untested.", "warnings": ["Nothing tests how far the two crystals would react in time, or whether this interface could be grown. Other faces, endings or oxygen contents can give very different values."], "caution": "Some of these results are doubtful; see the notes after them.", "substrate": {"formula": "Sb2Se3", "space_group": "Pnma", "lattice_lengths_A": [11.993, 3.991, 11.636], "face": "(100)", "cells_in_the_ending": 1, "outer_planes_before_relaxing": "Se, SbSe at 0.9 Å, SbSe at 2.0 Å, SbSe at 3.0 Å", "on_the_relaxed_bare_face": "each element's outermost atom lies at a depth of 0.0 Å for Se and 0.9 Å for Sb", "hse06_gap_eV": 1.34, "r2scan_rvv10_gap_without_spin_orbit_coupling_eV": 1.12, "spin_orbit_coupling_included": true, "bare_ionisation_energy_eV": 5.47, "bare_electron_affinity_eV": 4.13}, "film": {"formula": "TiNiSn", "space_group": "F-43m", "lattice_lengths_A": [5.893, 5.893, 5.893], "face": "(110)", "cells_in_the_ending": 1, "outer_planes_before_relaxing": "TiNiSn, TiNiSn at 2.1 Å", "on_the_relaxed_bare_face": "each element's outermost atom lies at a depth of 0.0 Å for Sn, 0.4 Å for Ti and 0.4 Å for Ni", "note": "The lattice lengths are the unstrained crystal's, and the bare levels the strained film's.", "hse06_gap_eV": 0.6, "r2scan_rvv10_gap_without_spin_orbit_coupling_eV": 0.54, "spin_orbit_coupling_included": true, "bare_ionisation_energy_eV": 4.89, "bare_electron_affinity_eV": 4.29}, "fit": "2 cells of TiNiSn(110) on 1 of Sb₂Se₃(100), with [1-10] along [010], in 46.4 Å² and 106 atoms; the film is strained by −1.3% and −4.2% in the plane and +2.3% along its normal", "values": {"valence_offset_eV": 0.2, "conduction_offset_eV": -0.54, "work_of_separation_J_per_m2": 1.74, "shortest_distance_across_A": 2.29, "interface_dipole_eV": -0.38, "alignment": "straddling (type I), with the lower conduction edge in TiNiSn and the higher valence edge in TiNiSn"}, "standard_errors": {}, "definitions": {"valence_offset_eV": "The film's valence edge less the substrate's.", "conduction_offset_eV": "The film's conduction edge less the substrate's.", "work_of_separation_J_per_m2": "The energy to part the interface into two relaxed slabs, with the film still strained.", "shortest_distance_across_A": "The shortest distance between an atom of the substrate and one of the film.", "interface_dipole_eV": "How far joining raises the film's levels against the substrate's, from where a common vacuum level puts them."}, "search": ["the learned potential PET-MAD, with D3's dispersion, relaxed 32 placings, and has a work of separation of 1.79 J/m² for this one", "Sb₂Se₃ ends, before relaxing and in one cell of its face, in Se, SbSe at 0.9 Å, SbSe at 2.0 Å, SbSe at 3.0 Å", "TiNiSn ends, before relaxing and in one cell of its face, in TiNiSn, TiNiSn at 2.1 Å"], "other_endings": [], "bonding": "shortest distance across 2.29 Å (Ni–Se, the film's atom first); contacts within 1.17 times their covalent radii and 0.7 Å of both atoms' shortest: Ni–Se 4.3 per nm² at 2.29–2.30 Å, Ti–Se 8.6 per nm² at 2.63–2.83 Å, Sn–Sb 4.3 per nm² at 2.83–3.25 Å, Ti–Sb 4.3 per nm² at 3.13–3.19 Å", "structure": {"cell_A": [[3.991, 0.0, 0.0], [0.0, 11.636, 0.0], [0.0, 0.0, 60.48]], "symbols": "Se Sb Se Se Sb Sb Se Se Sb Se Se Sb Se Se Sb Sb Se Se Sb Se Se Sb Se Se Sb Sb Se Se Sb Se Se Sb Se Se Sb Sb Se Se Sb Se Ti Ni Sn Ti Ni Sn Ti Ni Sn Ti Ni Sn Ti Ni Sn Ti Ni Sn Ti Ni Sn Ti Ni Sn Ti Ni Sn Ti Ni Sn Ti Ni Sn Ti Ni Sn Ti Ni Sn Ti Ni Sn Ti Ni Sn Ti Ni Sn Ti Ni Sn Ti Ni Sn Ti Ni Sn Ti Ni Sn Ti Ni Sn Ti Ni Sn", "substrate_atoms": 40, "positions_from_the_learned_potential_A": [[0.99, 2.22, 6.98], [2.99, 0.53, 7.85], [2.99, 5.28, 7.79], [1.0, 10.08, 8.97], [0.99, 4.04, 9.04], [2.99, 7.88, 9.95], [2.99, 1.49, 10.23], [0.99, 6.42, 11.06], [0.99, 11.21, 11.3], [2.99, 9.39, 12.13], [1.0, 3.57, 13.08], [2.99, 5.38, 13.86], [2.99, 0.63, 14.07], [1.0, 7.3, 14.96], [1.0, 2.0, 15.24], [2.99, 9.64, 15.96], [2.99, 4.33, 16.24], [1.0, 11.0, 17.13], [1.0, 6.26, 17.34], [2.99, 8.07, 18.12], [1.0, 2.25, 19.08], [2.99, 0.44, 19.86], [2.99, 5.18, 20.07], [1.0, 10.15, 20.96], [1.0, 3.82, 21.24], [2.99, 7.81, 21.96], [2.99, 1.49, 22.24], [1.0, 6.45, 23.13], [1.0, 11.2, 23.34], [2.99, 9.39, 24.12], [1.01, 3.71, 25.09], [3.0, 5.67, 25.83], [3.0, 0.52, 26.2], [1.01, 7.4, 26.94], [1.02, 2.02, 27.08], [0.43, 11.21, 29.61], [3.0, 4.42, 28.23], [2.99, 1.71, 30.17], [1.01, 6.04, 29.21], [3.0, 8.02, 30.0], [1.05, 7.4, 53.2], [3.05, 3.0, 53.18], [1.05, 4.55, 53.5], [3.05, 4.41, 51.22], [1.05, 5.84, 51.18], [3.05, 7.34, 51.14], [1.05, 7.31, 49.04], [3.05, 2.93, 49.04], [1.05, 4.44, 49.06], [3.05, 4.4, 46.93], [1.05, 5.84, 46.93], [3.05, 7.34, 46.93], [1.05, 7.31, 44.8], [3.05, 2.93, 44.8], [1.05, 4.43, 44.8], [3.05, 4.4, 42.66], [1.05, 5.84, 42.66], [3.05, 7.34, 42.66], [1.05, 7.31, 40.53], [3.05, 2.93, 40.53], [1.05, 4.43, 40.53], [3.05, 4.4, 38.4], [1.05, 5.84, 38.4], [3.05, 7.34, 38.4], [1.05, 7.3, 36.27], [3.05, 2.93, 36.29], [1.06, 4.44, 36.27], [3.06, 4.41, 34.14], [1.06, 5.83, 34.13], [3.05, 7.32, 34.15], [1.04, 7.26, 31.82], [3.1, 2.93, 32.11], [1.09, 4.44, 31.98], [1.05, 1.58, 53.2], [3.05, 8.82, 53.18], [1.05, 10.37, 53.5], [3.05, 10.23, 51.22], [1.05, 0.03, 51.18], [3.05, 1.52, 51.14], [1.05, 1.49, 49.04], [3.05, 8.75, 49.04], [1.05, 10.26, 49.06], [3.05, 10.21, 46.93], [1.05, 0.02, 46.93], [3.05, 1.53, 46.93], [1.05, 1.49, 44.8], [3.05, 8.75, 44.8], [1.05, 10.25, 44.8], [3.05, 10.21, 42.66], [1.05, 0.02, 42.66], [3.05, 1.53, 42.66], [1.05, 1.49, 40.53], [3.05, 8.75, 40.53], [1.05, 10.25, 40.53], [3.05, 10.21, 38.4], [1.05, 0.02, 38.4], [3.05, 1.53, 38.4], [1.05, 1.49, 36.29], [3.05, 8.74, 36.28], [1.05, 10.25, 36.29], [3.04, 10.22, 34.2], [1.05, 0.04, 34.18], [3.04, 1.53, 34.17], [1.07, 1.46, 31.95], [3.02, 8.72, 32.15], [1.04, 10.21, 32.14]], "relaxed_positions_A": [[0.99, 2.22, 6.98], [2.99, 0.53, 7.85], [2.99, 5.28, 7.79], [1.0, 10.08, 8.97], [0.99, 4.04, 9.04], [2.99, 7.88, 9.95], [2.99, 1.49, 10.23], [0.99, 6.42, 11.06], [0.99, 11.21, 11.3], [2.99, 9.39, 12.13], [1.0, 3.57, 13.08], [2.99, 5.38, 13.86], [2.99, 0.63, 14.07], [1.0, 7.3, 14.96], [1.0, 2.0, 15.24], [2.99, 9.64, 15.96], [2.99, 4.33, 16.24], [1.0, 11.0, 17.13], [1.0, 6.26, 17.34], [2.99, 8.07, 18.12], [1.0, 2.25, 19.08], [2.99, 0.44, 19.86], [2.99, 5.18, 20.07], [1.0, 10.15, 20.96], [1.0, 3.82, 21.24], [2.99, 7.81, 21.96], [2.99, 1.49, 22.24], [1.0, 6.45, 23.13], [1.0, 11.2, 23.34], [2.99, 9.39, 24.12], [1.0, 3.63, 25.03], [2.97, 5.61, 25.78], [3.01, 0.46, 26.15], [1.0, 7.34, 26.9], [1.03, 1.96, 27.05], [0.5, 11.24, 29.5], [3.0, 4.31, 28.12], [3.0, 1.74, 30.25], [1.01, 5.99, 29.18], [3.0, 7.91, 30.11], [1.04, 7.44, 53.26], [3.04, 3.05, 53.24], [1.04, 4.59, 53.56], [3.04, 4.45, 51.28], [1.04, 5.89, 51.24], [3.04, 7.38, 51.2], [1.04, 7.35, 49.1], [3.04, 2.97, 49.09], [1.04, 4.48, 49.12], [3.04, 4.44, 46.99], [1.04, 5.88, 46.99], [3.04, 7.39, 46.99], [1.04, 7.35, 44.85], [3.04, 2.97, 44.85], [1.04, 4.48, 44.85], [3.04, 4.44, 42.72], [1.04, 5.88, 42.72], [3.04, 7.39, 42.72], [1.04, 7.35, 40.59], [3.04, 2.97, 40.59], [1.04, 4.48, 40.59], [3.04, 4.44, 38.46], [1.04, 5.88, 38.46], [3.04, 7.39, 38.46], [1.04, 7.35, 36.35], [3.04, 2.97, 36.34], [1.05, 4.49, 36.32], [3.06, 4.44, 34.2], [1.05, 5.88, 34.17], [3.04, 7.36, 34.25], [1.02, 7.32, 32.01], [3.1, 2.98, 32.17], [1.09, 4.46, 32.04], [1.04, 1.62, 53.26], [3.04, 8.87, 53.24], [1.04, 10.41, 53.56], [3.04, 10.27, 51.28], [1.04, 0.07, 51.24], [3.04, 1.57, 51.2], [1.04, 1.53, 49.1], [3.04, 8.79, 49.09], [1.04, 10.3, 49.12], [3.04, 10.26, 46.99], [1.04, 0.06, 46.99], [3.04, 1.57, 46.99], [1.04, 1.53, 44.85], [3.04, 8.79, 44.85], [1.04, 10.3, 44.85], [3.04, 10.26, 42.72], [1.04, 0.06, 42.72], [3.04, 1.57, 42.72], [1.04, 1.53, 40.59], [3.04, 8.79, 40.59], [1.04, 10.3, 40.59], [3.04, 10.26, 38.46], [1.04, 0.06, 38.46], [3.04, 1.57, 38.46], [1.04, 1.54, 36.34], [3.04, 8.79, 36.35], [1.04, 10.31, 36.33], [3.03, 10.25, 34.22], [1.04, 0.08, 34.18], [3.04, 1.57, 34.22], [1.06, 1.5, 32.0], [3.0, 8.76, 32.24], [1.02, 10.25, 32.11]], "largest_force_eV_per_A": 0.049}, "notes_on_the_results": {"warnings": ["Alone, the slab of TiNiSn has states deep in its gap, as a face that isn't fully reconstructed does. Its bare levels, the dipole and the work may therefore be far from a real surface's, and so may the line-up where the crystals hardly bond.", "The joined cell has next to no gap in r²SCAN, so the offsets depend on how the states there are filled.", "The joined cell has rearranged, moving an atom of Se in Sb₂Se₃ by 3.3 Å, and another search could end elsewhere."]}, "run_times": ["structure search with the learned potential PET-MAD and D3 (106 atoms): 250 s on 16 vCPUs (AMD EPYC).", "r²SCAN+rVV10 potentials and edges of a bulk crystal in our DFT code, 2 runs (3 to 20 atoms): 7 to 27 s each on 16 vCPUs (AMD EPYC).", "HSE06 band edges of a bulk crystal in our DFT code, 2 runs (3 to 20 atoms): 9 to 43 s each on 16 vCPUs (AMD EPYC, Intel Xeon).", "r²SCAN+rVV10 relaxation of a slab in our DFT code, 3 runs (40 to 106 atoms): 58 to 859 s each on 16 vCPUs (Intel Xeon).", "r²SCAN+rVV10 single point of a slab in our DFT code, 3 runs (40 to 106 atoms): 41 to 306 s each on 16 vCPUs (AMD EPYC, Intel Xeon)."]}